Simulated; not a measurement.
{"series": "Adsorption of CHF3 on the bare nonpolar faces of hexagonal semiconductors", "what_changes": "the compound", "about": "These values are gathered from the members' own records, and the series may have further members that aren't given here. A pair of members is compared in the methods that have both. The methods disagree on it if two put it in opposite orders, each by more than any stated margin, and it's otherwise too close to tell if one is within that margin. Signs are counted likewise. A percentage is null where the mean size is within the margin. Agreement between methods doesn't show that they're right.", "quantities": [{"quantity": "adsorption energy, in eV", "methods_and_checks": ["Plane-wave PAW DFT, with one adsorbate in a periodic slab's cell. A learned potential proposed the poses, r²SCAN+rVV10 relaxed the best, and the other functionals took its lowest structure, which they relaxed again on metals and left as it was elsewhere, so another form may be lower in them. Each value is for the lowest structure found in which the adsorbate stays whole, counted from the clean slab and the free adsorbate, and is negative for binding. A member that reacted in every start, or in effect in its lowest structure, is missing. Reactions weren't searched for and no barrier was calculated, so a member with no remark on a lower product may be only metastable too. Members can also differ in their cell, as each one's coverage shows, and unlike surfaces in their slab's thickness and in how fully they're ended."], "members": [{"member": "bare AlN(10-10)", "note": "1.1 per nm²; F partly bonded to the surface's Al at 2.19 Å; its class is unchecked against measurements", "r²SCAN+rVV10": -0.81, "rev-vdW-DF2": -0.61, "RPBE-D3": -0.49, "HSE06-D3": -0.69, "ωB97M-V": -0.83}, {"member": "bare GaN(10-10)", "note": "1.0 per nm²; no bond to the surface; its class is unchecked against measurements", "r²SCAN+rVV10": -0.59, "rev-vdW-DF2": -0.42, "RPBE-D3": -0.33, "HSE06-D3": -0.48, "ωB97M-V": -0.62}, {"member": "bare wurtzite ZnO(10-10)", "note": "0.7 per nm²; F partly bonded to the surface's Zn at 2.43 Å; its class is unchecked against measurements", "r²SCAN+rVV10": -0.62, "rev-vdW-DF2": -0.42, "RPBE-D3": -0.38, "HSE06-D3": -0.47, "ωB97M-V": -0.6}], "agreement": {"margin": 0.05, "all methods": {"on_each_member's_sign": {"agree": 3, "disagree": 0}, "on_each_pair's_order": {"agree": 2, "disagree": 0, "too_close_to_tell": 1}}, "rev-vdW-DF2 against r²SCAN+rVV10": {"on_each_member's_sign": {"agree": 3, "disagree": 0}, "on_each_pair's_order": {"agree": 2, "disagree": 0, "too_close_to_tell": 1}, "mean_difference": 0.19, "mean_absolute_difference_as_percent_of_the_mean_size": 28.2, "mean_absolute_difference_in_changes_between_members_as_percent_of_their_mean_size": 13.6}, "RPBE-D3 against r²SCAN+rVV10": {"on_each_member's_sign": {"agree": 3, "disagree": 0}, "on_each_pair's_order": {"agree": 2, "disagree": 0, "too_close_to_tell": 1}, "mean_difference": 0.273, "mean_absolute_difference_as_percent_of_the_mean_size": 40.6, "mean_absolute_difference_in_changes_between_members_as_percent_of_their_mean_size": 36.4}, "HSE06-D3 against r²SCAN+rVV10": {"on_each_member's_sign": {"agree": 3, "disagree": 0}, "on_each_pair's_order": {"agree": 2, "disagree": 0, "too_close_to_tell": 1}, "mean_difference": 0.127, "mean_absolute_difference_as_percent_of_the_mean_size": 18.8, "mean_absolute_difference_in_changes_between_members_as_percent_of_their_mean_size": 18.2}, "ωB97M-V against r²SCAN+rVV10": {"on_each_member's_sign": {"agree": 3, "disagree": 0}, "on_each_pair's_order": {"agree": 2, "disagree": 0, "too_close_to_tell": 1}, "mean_difference": -0.01, "mean_absolute_difference_as_percent_of_the_mean_size": 3.5, "mean_absolute_difference_in_changes_between_members_as_percent_of_their_mean_size": 22.7}}}]}